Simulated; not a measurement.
{"material": "R-3c Ga₂O₃(0001) on Fm-3m GeTe(111)", "family": "junctions of semiconductors and insulators", "design": {"substrate": "GeTe Fm-3m", "film": "Ga2O3 R-3c", "fit": 1}, "method": "One abrupt interface between two stoichiometric slabs in vacuum, at 0 K, with the film strained to the substrate. Indices are on the axes of each space group's standard setting. Each crystal was relaxed beforehand in r²SCAN+rVV10 in VASP. The learned potential PET-MAD ranked its faces and endings, and with D3 chose the arrangement, and but for magnetic metals and some other magnets set the film's thinning and inner displacements and each slab's far face, which DFT holds as they are. r²SCAN+rVV10 in our DFT code (PAW, 480 eV, dipole correction) relaxed up to 6 Å on each side of the interface, and the same atoms of each slab alone, for up to three pairs of endings. The values are those of the pair with the highest work of separation less the cost of its two cuts, which is the potential's less what the bare slabs gain in DFT. Band edges are those of the unstrained bulk crystals in HSE06, plus any spin–orbit shift from r²SCAN in VASP, lined up by the atoms' potentials in each slab's middle, and followed to the interface along any field there.", "check_against_measurements": {"summary": "The valence offsets were compared with published measurements on 103 pairs, whatever face was measured, and the conduction offsets on 40, many of them derived from measured gaps. They were 0.91 and 0.93 eV off (root mean square). Half of the valence offsets were within 0.38 eV, but 19 missed by over 1 eV, and the worst by 3.9 eV. Sorted afterwards, those with a face that is said to be made neutral by a partly filled plane, or with a warning of a field, did no better than predicting no change, and those with a gap of over 6 eV were about 1.2 eV off. The work and the dipole are unchecked. About a fifth of the library was added after this comparison: most of its magnets, ordered alloys and semimetals, every crystal of over 24 atoms, and those with Pr, Nd or a noble gas.", "properties": {"valence offset": {"bar": "missed, with a mean error in a change of 0.92 eV, against a bar of 0.35 and 1.76 for predicting no change", "least_change_taken_as_resolved": "0.95 eV"}, "conduction offset": {"bar": "missed, with a mean error in a change of 0.70 eV, against a bar of 0.35 and 1.42 for predicting no change", "least_change_taken_as_resolved": "0.95 eV"}}}, "known_limit": "Our DFT code often warns that a k-mesh, which is shifted off Γ, lacks the crystal's symmetry. For 107 bulk crystals with that warning, the HSE06 gaps were within 0.1 eV of VASP's. Its effect on the slabs is untested.", "warnings": ["Spin–orbit coupling may close or invert GeTe's gap, which these edges don't allow for, so they may be out by a few tenths of an eV.", "Nothing tests how far the two crystals would react in time, or whether this interface could be grown. Other faces, endings or oxygen contents can give very different values."], "caution": "Some of these results are doubtful; see the notes after them.", "substrate": {"formula": "GeTe", "space_group": "Fm-3m", "lattice_lengths_A": [5.945, 5.945, 5.945], "face": "(111)", "cells_in_the_ending": 2, "outer_planes_before_relaxing": "Ge, Te₂ at 1.7 Å", "on_the_relaxed_bare_face": "each element's outermost atom lies at a depth of 0.0 Å for Ge and 1.3 Å for Te", "hse06_gap_eV": 0.28, "r2scan_rvv10_gap_without_spin_orbit_coupling_eV": 0.12, "spin_orbit_coupling_included": true, "bare_ionisation_energy_eV": 4.43, "bare_electron_affinity_eV": 4.15}, "film": {"formula": "Ga2O3", "space_group": "R-3c", "lattice_lengths_A": [4.985, 4.985, 13.421], "face": "(0001)", "cells_in_the_ending": 1, "outer_planes_before_relaxing": "Ga, O₃ at 0.8 Å, Ga at 1.6 Å, Ga at 2.2 Å", "on_the_relaxed_bare_face": "each element's outermost atom lies at a depth of 0.0 Å for Ga and 0.2 Å for O", "note": "The lattice lengths are the unstrained crystal's, and the bare levels the strained film's.", "hse06_gap_eV": 4.63, "r2scan_rvv10_gap_without_spin_orbit_coupling_eV": 3.53, "spin_orbit_coupling_included": true, "bare_ionisation_energy_eV": 7.61, "bare_electron_affinity_eV": 2.98}, "fit": "3 cells of Ga₂O₃(0001) on 4 of GeTe(111), with [1-100] along [01-1], in 61.2 Å² and 176 atoms; the film is strained by −2.6% and −2.6% in the plane and +2.1% along its normal", "values": {"valence_offset_eV": -4.02, "conduction_offset_eV": 0.33, "work_of_separation_J_per_m2": 0.82, "shortest_distance_across_A": 1.92, "interface_dipole_eV": -0.84, "alignment": "straddling (type I), with the lower conduction edge in GeTe and the higher valence edge in GeTe"}, "standard_errors": {}, "definitions": {"valence_offset_eV": "The film's valence edge less the substrate's.", "conduction_offset_eV": "The film's conduction edge less the substrate's.", "work_of_separation_J_per_m2": "The energy to part the interface into two relaxed slabs, with the film still strained.", "shortest_distance_across_A": "The shortest distance between an atom of the substrate and one of the film.", "interface_dipole_eV": "How far joining raises the film's levels against the substrate's, from where a common vacuum level puts them."}, "search": ["the learned potential PET-MAD, with D3's dispersion, relaxed 32 placings, and has a work of separation of 0.93 J/m² for this one", "GeTe(111) is made neutral by a partly filled outer plane, and ends, before relaxing and in 2 cells of its face, in Ge, Te₂ at 1.7 Å", "Ga₂O₃ ends, before relaxing and in one cell of its face, in Ga, O₃ at 0.8 Å, Ga at 1.6 Å, Ga at 2.2 Å"], "other_endings": [], "bonding": "shortest distance across 1.92 Å (O–Ge, the film's atom first); contacts within 1.17 times their covalent radii and 0.7 Å of both atoms' shortest: O–Ge 6.5 per nm² at 1.92–2.01 Å, Ga–Ge 1.6 per nm² at 2.44 Å, Ga–Te 3.3 per nm² at 2.61–2.67 Å", "structure": {"cell_A": [[4.204, 7.281, 0.0], [-8.407, 0.0, 0.0], [0.0, 0.0, 56.0]], "symbols": "Ge Te Te Ge Ge Te Te Ge Ge Te Te Ge Ge Te Te Ge Ge Te Te Ge Ge Te Te Ge Ge Te Te Ge Ge Te Te Ge Ge Te Te Ge Ge Te Te Ge Ge Te Te Ge Ge Te Te Ge Ge Te Te Ge Ge Te Te Ge Ga O O O Ga Ga O O O Ga Ga O O O Ga Ga O O O Ga Ga O O O Ga Ga O O O Ga Ga O O O Ga Ga O O O Ga Ga O O O Ga Ga O O O Ga Ga O O O Ga Ga O O O Ga Ga O O O Ga Ga O O O Ga Ga O O O Ga Ga O O O Ga Ga O O O Ga Ga O O O Ga Ga O O O Ga Ga O O O Ga Ga O O O Ga Ga O O O Ga Ga O O O Ga Ga O O O Ga", "substrate_atoms": 56, "positions_from_the_learned_potential_A": [[-2.09, 6.06, 7.05], [-4.19, 4.82, 8.42], [-2.1, 1.15, 8.44], [0.01, 0.04, 9.98], [-2.1, 3.71, 10.5], [-2.1, 6.01, 12.05], [-4.2, 2.41, 11.96], [-2.1, 1.21, 13.73], [-0.0, 4.85, 13.73], [-4.2, 7.28, 15.44], [-2.1, 3.64, 15.44], [-4.2, 2.43, 17.16], [-2.1, 6.07, 17.16], [-2.1, 1.21, 18.88], [-0.0, 4.85, 18.88], [-2.1, 3.64, 20.59], [4.2, 7.28, 20.59], [-4.2, 2.43, 22.31], [-2.1, 6.07, 22.31], [-4.2, 4.85, 24.02], [-2.1, 1.21, 24.02], [-2.15, 3.62, 25.79], [0.01, 0.03, 25.61], [-1.9, 5.96, 27.34], [-4.06, 2.52, 27.53], [-4.25, 4.91, 29.05], [-2.29, 1.33, 29.38], [-1.91, 4.72, 31.38], [2.12, 6.06, 7.05], [0.01, 4.82, 8.42], [-6.3, 1.15, 8.44], [-4.2, 0.04, 9.98], [2.11, 3.71, 10.5], [2.1, 6.01, 12.05], [0.0, 2.41, 11.96], [-6.31, 1.21, 13.73], [-4.2, 4.85, 13.73], [0.0, 7.28, 15.44], [-6.31, 3.64, 15.44], [0.0, 2.43, 17.16], [2.1, 6.07, 17.16], [-6.31, 1.21, 18.88], [-4.2, 4.85, 18.88], [2.1, 3.64, 20.59], [-0.0, 7.28, 20.59], [0.0, 2.43, 22.31], [2.1, 6.07, 22.31], [0.0, 4.85, 24.02], [-6.31, 1.21, 24.02], [2.05, 3.69, 25.67], [-4.27, 0.01, 25.66], [2.15, 5.91, 27.4], [-0.07, 2.39, 27.94], [0.11, 4.95, 29.02], [-6.51, 1.03, 29.65], [-5.74, 3.4, 30.69], [-3.22, 7.08, 48.95], [-4.7, 6.16, 48.75], [-1.68, 6.27, 48.75], [0.92, 6.4, 48.75], [2.39, 7.08, 47.8], [-4.62, 4.66, 47.47], [2.4, 5.58, 46.45], [-0.52, 0.56, 46.45], [-3.13, 0.54, 46.45], [-3.22, 7.08, 45.57], [2.39, 7.08, 45.03], [-7.42, 1.28, 44.16], [-4.5, 6.35, 44.16], [-1.94, 6.34, 44.16], [-4.62, 4.66, 43.29], [-3.22, 7.08, 42.74], [-0.42, 0.75, 41.88], [-3.34, 5.39, 41.88], [2.51, 5.4, 41.88], [2.39, 7.08, 41.01], [-4.62, 4.66, 40.46], [-1.82, 1.28, 39.6], [1.11, 6.35, 39.6], [-4.74, 6.34, 39.59], [-3.22, 7.08, 38.73], [2.39, 7.08, 38.18], [-3.21, 5.58, 37.26], [-6.15, 0.54, 37.31], [-0.3, 0.53, 37.31], [-4.63, 4.66, 36.43], [-3.25, 7.07, 35.91], [-4.59, 6.13, 34.97], [-1.7, 6.36, 35.02], [0.88, 6.34, 34.98], [2.42, 7.09, 33.98], [-4.57, 4.65, 33.56], [2.5, 5.59, 32.74], [-0.56, 0.71, 32.69], [-3.15, 0.51, 32.77], [-7.4, 0.14, 32.05], [0.99, 4.66, 48.95], [-0.49, 3.73, 48.75], [-5.88, 3.84, 48.75], [-3.28, 3.97, 48.75], [-1.82, 4.66, 47.8], [-0.42, 2.23, 47.47], [-1.81, 3.15, 46.45], [-0.52, 5.42, 46.45], [-3.13, 5.4, 46.45], [0.99, 4.66, 45.57], [-1.82, 4.66, 45.03], [0.99, 6.14, 44.16], [-0.29, 3.92, 44.16], [-6.14, 3.92, 44.16], [-0.42, 2.23, 43.29], [0.99, 4.66, 42.74], [-0.42, 5.6, 41.88], [0.87, 2.97, 41.88], [-1.7, 2.97, 41.88], [-1.82, 4.66, 41.01], [-0.42, 2.23, 40.46], [-1.82, 6.14, 39.6], [-3.1, 3.92, 39.6], [-0.54, 3.92, 39.59], [0.99, 4.66, 38.73], [-1.82, 4.66, 38.18], [1.0, 3.19, 37.29], [2.27, 5.4, 37.27], [-0.29, 5.4, 37.29], [-0.41, 2.22, 36.49], [1.02, 4.68, 35.89], [-0.42, 3.75, 35.04], [-5.86, 3.9, 34.98], [-3.34, 3.88, 34.88], [-1.8, 4.7, 34.25], [-0.45, 2.27, 33.69], [-1.82, 3.24, 32.65], [-0.53, 5.43, 32.6], [-3.08, 5.58, 32.63], [1.09, 4.65, 32.1], [-3.22, 2.23, 48.95], [-4.7, 1.31, 48.75], [-1.68, 1.41, 48.75], [-7.48, 1.55, 48.75], [-6.02, 2.23, 47.8], [-0.42, 7.08, 47.47], [-6.01, 0.72, 46.45], [-4.72, 2.99, 46.45], [1.08, 2.97, 46.45], [-3.22, 2.23, 45.57], [-6.02, 2.23, 45.03], [-3.22, 3.71, 44.16], [-4.5, 1.49, 44.16], [-1.94, 1.49, 44.16], [-0.42, 7.08, 43.29], [-3.22, 2.23, 42.74], [-4.62, 3.18, 41.88], [-3.34, 0.54, 41.88], [-5.9, 0.54, 41.88], [-6.02, 2.23, 41.01], [-0.42, 7.08, 40.46], [-6.02, 3.71, 39.6], [-7.3, 1.49, 39.6], [-4.74, 1.49, 39.59], [-3.22, 2.23, 38.73], [-6.02, 2.23, 38.18], [-3.21, 0.75, 37.3], [-1.95, 2.98, 37.27], [-4.49, 2.97, 37.28], [-0.41, 7.09, 36.48], [-3.21, 2.21, 35.89], [-4.64, 1.32, 35.05], [-1.71, 1.49, 34.99], [0.83, 1.49, 35.1], [-6.11, 2.19, 34.19], [-0.4, 7.12, 33.68], [-5.93, 0.82, 32.86], [-4.53, 3.16, 32.14], [1.07, 2.99, 32.89], [-3.04, 2.02, 31.83]], "relaxed_positions_A": [[-2.09, 6.06, 7.05], [-4.19, 4.82, 8.42], [-2.1, 1.15, 8.44], [0.01, 0.04, 9.98], [-2.1, 3.71, 10.5], [-2.1, 6.01, 12.05], [-4.2, 2.41, 11.96], [-2.1, 1.21, 13.73], [0.0, 4.85, 13.73], [-4.2, 7.28, 15.44], [-2.1, 3.64, 15.44], [-4.2, 2.43, 17.16], [-2.1, 6.07, 17.16], [-2.1, 1.21, 18.88], [0.0, 4.85, 18.88], [-2.1, 3.64, 20.59], [4.2, 7.28, 20.59], [-4.2, 2.43, 22.31], [-2.1, 6.07, 22.31], [-4.2, 4.85, 24.02], [-2.1, 1.21, 24.02], [-2.11, 3.6, 25.83], [-0.0, 0.01, 25.67], [-1.98, 6.02, 27.27], [-4.03, 2.51, 27.5], [-4.25, 4.87, 29.05], [-2.27, 1.33, 29.4], [-1.91, 4.69, 31.34], [2.12, 6.06, 7.05], [0.01, 4.82, 8.42], [-6.3, 1.15, 8.44], [-4.2, 0.04, 9.98], [2.11, 3.71, 10.5], [2.1, 6.01, 12.05], [0.0, 2.41, 11.96], [-6.31, 1.21, 13.73], [-4.2, 4.85, 13.73], [0.0, 7.28, 15.44], [-6.31, 3.64, 15.44], [0.0, 2.43, 17.16], [2.1, 6.07, 17.16], [-6.31, 1.21, 18.88], [-4.2, 4.85, 18.88], [2.1, 3.64, 20.59], [0.0, 7.28, 20.59], [0.0, 2.43, 22.31], [2.1, 6.07, 22.31], [0.0, 4.85, 24.02], [-6.31, 1.21, 24.02], [2.02, 3.66, 25.75], [-4.26, 0.02, 25.68], [2.16, 5.9, 27.4], [-0.08, 2.54, 27.9], [0.1, 5.03, 29.09], [-6.53, 0.99, 29.62], [-5.71, 3.36, 30.68], [-3.22, 7.08, 48.9], [-4.7, 6.16, 48.7], [-1.68, 6.27, 48.7], [0.92, 6.4, 48.7], [2.38, 7.08, 47.75], [-4.62, 4.66, 47.43], [2.4, 5.58, 46.4], [-0.52, 0.57, 46.4], [-3.13, 0.55, 46.4], [-3.22, 7.08, 45.52], [2.39, 7.09, 44.98], [-7.42, 1.28, 44.11], [-4.5, 6.35, 44.11], [-1.94, 6.35, 44.11], [-4.62, 4.66, 43.25], [-3.22, 7.08, 42.7], [-0.42, 0.75, 41.83], [-3.34, 5.4, 41.83], [2.51, 5.4, 41.83], [2.39, 7.08, 40.96], [-4.62, 4.66, 40.41], [-1.82, 1.28, 39.55], [1.11, 6.35, 39.55], [-4.74, 6.35, 39.55], [-3.22, 7.08, 38.68], [2.39, 7.08, 38.13], [-3.22, 5.59, 37.25], [-6.14, 0.53, 37.29], [-0.3, 0.54, 37.29], [-4.63, 4.66, 36.38], [-3.24, 7.08, 35.86], [-4.61, 6.13, 34.96], [-1.7, 6.34, 35.02], [0.88, 6.35, 34.97], [2.41, 7.08, 33.94], [-4.57, 4.64, 33.53], [2.47, 5.57, 32.74], [-0.55, 0.69, 32.7], [-3.16, 0.52, 32.77], [-7.41, 0.11, 31.98], [0.98, 4.66, 48.9], [-0.5, 3.73, 48.7], [-5.88, 3.84, 48.7], [-3.28, 3.98, 48.7], [-1.82, 4.66, 47.75], [-0.42, 2.23, 47.43], [-1.81, 3.15, 46.4], [-0.52, 5.42, 46.4], [-3.13, 5.4, 46.4], [0.98, 4.66, 45.52], [-1.82, 4.66, 44.98], [0.99, 6.14, 44.11], [-0.3, 3.92, 44.11], [-6.14, 3.92, 44.11], [-0.42, 2.23, 43.25], [0.99, 4.66, 42.7], [-0.42, 5.61, 41.83], [0.86, 2.97, 41.83], [-1.7, 2.97, 41.83], [-1.82, 4.66, 40.96], [-0.42, 2.23, 40.41], [-1.82, 6.14, 39.55], [-3.1, 3.92, 39.55], [-0.54, 3.92, 39.55], [0.99, 4.66, 38.68], [-1.82, 4.66, 38.13], [0.99, 3.19, 37.27], [2.27, 5.4, 37.25], [-0.29, 5.4, 37.28], [-0.42, 2.22, 36.44], [1.01, 4.67, 35.84], [-0.44, 3.74, 35.03], [-5.86, 3.89, 34.96], [-3.34, 3.89, 34.88], [-1.8, 4.69, 34.18], [-0.45, 2.27, 33.65], [-1.84, 3.22, 32.66], [-0.54, 5.41, 32.62], [-3.08, 5.56, 32.64], [1.08, 4.65, 31.98], [-3.22, 2.23, 48.9], [-4.7, 1.31, 48.7], [-1.68, 1.41, 48.7], [-7.48, 1.55, 48.7], [-6.02, 2.23, 47.75], [-0.42, 7.09, 47.43], [-6.01, 0.73, 46.4], [-4.72, 2.99, 46.4], [1.08, 2.97, 46.4], [-3.22, 2.23, 45.52], [-6.02, 2.23, 44.98], [-3.22, 3.71, 44.11], [-4.5, 1.49, 44.11], [-1.94, 1.49, 44.11], [-0.42, 7.08, 43.25], [-3.22, 2.23, 42.7], [-4.62, 3.18, 41.83], [-3.34, 0.54, 41.83], [-5.9, 0.54, 41.83], [-6.02, 2.23, 40.96], [-0.42, 7.08, 40.41], [-6.02, 3.71, 39.55], [-7.3, 1.49, 39.55], [-4.74, 1.49, 39.55], [-3.22, 2.23, 38.68], [-6.02, 2.23, 38.13], [-3.21, 0.76, 37.28], [-1.95, 2.98, 37.26], [-4.49, 2.98, 37.26], [-0.41, 7.09, 36.43], [-3.22, 2.22, 35.84], [-4.65, 1.32, 35.03], [-1.71, 1.49, 34.98], [0.84, 1.5, 35.08], [-6.11, 2.2, 34.13], [-0.41, 7.11, 33.64], [-5.96, 0.8, 32.85], [-4.55, 3.12, 32.2], [1.06, 3.01, 32.88], [-3.05, 2.01, 31.79]], "largest_force_eV_per_A": 0.045}, "notes_on_the_results": {"warnings": ["GeTe's bare levels, and so the dipole, are those of its partly filled plane, and may be far from a real surface's. So may the line-up, where the crystals hardly bond."]}, "run_times": ["structure search with the learned potential PET-MAD and D3 (176 atoms): 415 s on 16 vCPUs (Intel Xeon).", "r²SCAN+rVV10 potentials and edges of a bulk crystal in our DFT code, 2 runs (2 to 10 atoms): 3 to 5 s each on 16 vCPUs (AMD EPYC).", "HSE06 band edges of a bulk crystal in our DFT code, 2 runs (2 to 10 atoms): 5 to 7 s each on 16 vCPUs (AMD EPYC).", "r²SCAN+rVV10 relaxation of a slab in our DFT code, 3 runs (56 to 176 atoms): 51 to 655 s each on 16 vCPUs (AMD EPYC).", "r²SCAN+rVV10 single point of a slab in our DFT code (176 atoms): 508 s on 60 vCPUs (Intel Xeon).", "r²SCAN+rVV10 single point of a slab in our DFT code, 2 runs (56 to 120 atoms): 74 to 82 s each on 16 vCPUs (AMD EPYC)."]}